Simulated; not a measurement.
{"material": "Pm-3m ZrRu(110) on P-3m1 ZrS₂(0001)", "family": "metals on semiconductors and insulators", "design": {"substrate": "ZrS2", "film": "ZrRu", "fit": 1}, "method": "One abrupt interface between two stoichiometric slabs in vacuum, at 0 K, with the film strained to the substrate. Indices are on the axes of each space group's standard setting. Each crystal was relaxed beforehand in r²SCAN+rVV10 in VASP. The learned potential PET-MAD ranked its faces and endings, and with D3 chose the arrangement, and but for magnetic metals and some other magnets set the film's thinning and inner displacements and each slab's far face, which DFT holds as they are. r²SCAN+rVV10 in our DFT code (PAW, 480 eV, dipole correction) relaxed up to 6 Å on each side of the interface, and the same atoms of each slab alone, for up to three pairs of endings. The values are those of the pair with the highest work of separation less the cost of its two cuts, which is the potential's less what the bare slabs gain in DFT. Band edges are those of the unstrained bulk crystals in HSE06, plus any spin–orbit shift from r²SCAN in VASP, lined up by the atoms' potentials in each slab's middle, and followed to the interface along any field there.", "check_against_measurements": {"summary": "The barriers were compared with published measurements on 249 pairs, whatever face was measured and with a pair's two barriers related by its measured gap, and were 0.45 eV off for electrons and 0.53 for holes (root mean square), with the largest misses on wide gaps. Their differences between two substrates under one metal beat predicting none, though for electrons only narrowly without the gaps of over 5 eV, but those between two metals on one substrate didn't: they were 0.44 eV off against 0.38, though 70% of those measured at 0.2 eV or more had the right sign. The works were compared with those of 62 pairs, mostly from liquid drops on ceramics or glass and then raised by 28% (the median by which the solid metals' calculated surface energies exceed their liquids' measured surface tensions), and were 0.76 J/m² too high on average, most of all on nitrides, SiC and diamond, and their differences were worse than predicting none (1.04 against 0.54 J/m²). The dipole is unchecked. Where two metals' barriers were calculated to differ by 0.65 eV or more, the measured difference was typically a third of that, so a ranking of metals is the calculation's, and may not hold in real contacts. The 25 electron barriers that were calculated at 0.6 eV or less, with 1.5 eV or more for holes, were 0.5 eV too low on average. About a fifth of the library was added after this comparison: most of its magnets, ordered alloys and semimetals, every crystal of over 24 atoms, and those with Pr, Nd or a noble gas. Eleven electron barriers with those metals, seven of them Cr's, were then 0.77 eV off, or 0.43 without Cr on BN, which was 2.2 eV too low. Three more were stopped unfinished.", "properties": {"electron barrier": {"bar": "missed, with an error in a change of substrate of 0.63 eV, against a bar of 0.40 and 1.31 for predicting no change", "least_change_taken_as_resolved": "0.65 eV"}, "hole barrier": {"bar": "missed, with an error in a change of substrate of 0.80 eV, against a bar of 0.40 and 1.71 for predicting no change", "least_change_taken_as_resolved": "0.8 eV"}}, "failed": {"a barrier's change between two metals on one substrate": "an error of 0.44 eV, against a bar of 0.40 and 0.38 for predicting no change", "work of separation": "an error in a change of 1.04 J/m², against a bar of 0.45 and 0.54 for predicting no change"}}, "known_limit": "Against measurements of liquid metals on crystals with a gap, this method's works of separation did worse than predicting no change. They are those of ideal, clean faces, and can be many times the measured ones, above all on diamond, SiC and nitrides.", "warnings": ["Nothing tests how far the two crystals would react in time, or whether this interface could be grown. Other faces, endings or oxygen contents can give very different values."], "caution": "Some of these results are doubtful; see the notes after them.", "substrate": {"formula": "ZrS2", "space_group": "P-3m1", "lattice_lengths_A": [3.678, 3.678, 5.856], "face": "(0001)", "cells_in_the_ending": 1, "outer_planes_before_relaxing": "S, Zr at 1.4 Å, S at 2.9 Å", "on_the_relaxed_bare_face": "each element's outermost atom lies at a depth of 0.0 Å for S and 1.4 Å for Zr", "hse06_gap_eV": 1.67, "r2scan_rvv10_gap_without_spin_orbit_coupling_eV": 1.17, "spin_orbit_coupling_included": true, "bare_ionisation_energy_eV": 6.85, "bare_electron_affinity_eV": 5.17}, "film": {"formula": "ZrRu", "space_group": "Pm-3m", "lattice_lengths_A": [3.254, 3.254, 3.254], "face": "(110)", "cells_in_the_ending": 1, "outer_planes_before_relaxing": "ZrRu, ZrRu at 2.3 Å", "on_the_relaxed_bare_face": "each element's outermost atom lies at a depth of 0.0 Å for Zr and 0.2 Å for Ru", "note": "The lattice lengths are the unstrained crystal's, and the bare levels the strained film's.", "bare_work_function_eV": 4.36}, "fit": "4 cells of ZrRu(110) on 5 of ZrS₂(0001), with [001] along [1-100], in 58.6 Å² and 100 atoms; the film is strained by −0.1% and −2.1% in the plane and +0.7% along its normal", "values": {"electron_barrier_eV": 0.21, "hole_barrier_eV": 1.46, "work_of_separation_J_per_m2": 2.17, "shortest_distance_across_A": 2.35, "interface_dipole_eV": -1.02}, "standard_errors": {"electron_barrier_eV": 0.2, "hole_barrier_eV": 0.2, "interface_dipole_eV": 0.2}, "definitions": {"electron_barrier_eV": "The substrate's conduction edge less the Fermi level.", "hole_barrier_eV": "The Fermi level less the substrate's valence edge.", "work_of_separation_J_per_m2": "The energy to part the interface into two relaxed slabs, with the film still strained.", "shortest_distance_across_A": "The shortest distance between an atom of the substrate and one of the film.", "interface_dipole_eV": "How far joining raises the film's levels against the substrate's, from where a common vacuum level puts them.", "standard_errors": "Rough allowances for tied endings, a field in a slab, charge in r²SCAN's bands or a semimetal's gap on the k-mesh. They aren't statistical, and leave out the method's own error."}, "search": ["the learned potential PET-MAD, with D3's dispersion, relaxed 32 placings, and has a work of separation of 2.46 J/m² for this one", "ZrS₂ ends, before relaxing and in one cell of its face, in S, Zr at 1.4 Å, S at 2.9 Å", "ZrRu ends, before relaxing and in one cell of its face, in ZrRu, ZrRu at 2.3 Å"], "other_endings": [], "bonding": "shortest distance across 2.35 Å (Ru–S, the film's atom first); contacts within 1.17 times their covalent radii and 0.7 Å of both atoms' shortest: Ru–S 8.5 per nm² at 2.35–2.71 Å, Zr–S 13.7 per nm² at 2.61–2.70 Å", "structure": {"cell_A": [[0.0, 6.37, 0.0], [-9.195, -3.185, 0.0], [0.0, 0.0, 44.8]], "symbols": "S Zr S S Zr S S Zr S S Zr S S Zr S S Zr S S Zr S S Zr S S Zr S S Zr S S Zr S S Zr S S Zr S S Zr S S Zr S S Zr S S Zr S S Zr S S Zr S S Zr S Zr Ru Zr Ru Zr Ru Zr Ru Zr Ru Zr Ru Zr Ru Zr Ru Zr Ru Zr Ru Zr Ru Zr Ru Zr Ru Zr Ru Zr Ru Zr Ru Zr Ru Zr Ru Zr Ru Zr Ru", "substrate_atoms": 60, "positions_from_the_learned_potential_A": [[-5.52, 1.05, 6.54], [-7.36, -0.01, 7.98], [-7.36, 2.12, 9.41], [-5.52, 1.06, 12.33], [-7.36, -0.0, 13.77], [-7.36, 2.12, 15.21], [-5.52, 1.06, 18.19], [-7.36, -0.0, 19.63], [-7.36, 2.12, 21.07], [-5.68, 1.06, 23.98], [-7.39, -0.06, 25.68], [-7.18, 2.18, 27.03], [-1.84, 1.05, 6.54], [-3.68, -0.01, 7.98], [-3.68, 2.12, 9.41], [-1.84, 1.06, 12.33], [-3.68, -0.0, 13.77], [-3.68, 2.12, 15.21], [-1.84, 1.06, 18.19], [-3.68, -0.0, 19.63], [-3.68, 2.12, 21.07], [-1.66, 1.06, 23.99], [-3.68, 0.17, 25.14], [-3.67, 2.17, 26.79], [-3.68, 4.24, 6.54], [-5.52, 3.17, 7.98], [-5.52, -1.07, 9.41], [-3.68, 4.25, 12.33], [-5.52, 3.19, 13.77], [-5.52, -1.06, 15.21], [-3.68, 4.25, 18.19], [-5.52, 3.19, 19.63], [-5.52, -1.06, 21.07], [-3.68, 4.29, 23.86], [-5.49, 3.24, 25.29], [-5.25, -1.02, 26.87], [-7.36, -2.13, 6.54], [-0.0, 6.36, 7.98], [-0.0, 2.12, 9.41], [-7.36, -2.12, 12.33], [0.0, 0.0, 13.77], [0.0, 2.12, 15.21], [-7.36, -2.12, 18.19], [0.0, 0.0, 19.63], [0.0, 2.12, 21.07], [-7.46, -2.08, 24.12], [-9.15, 3.14, 25.68], [-0.17, 2.18, 27.03], [-0.0, 4.24, 6.54], [-1.84, 3.17, 7.98], [-1.84, 5.3, 9.41], [0.0, 4.25, 12.33], [-1.84, 3.19, 13.77], [-1.84, 5.31, 15.21], [0.0, 4.25, 18.19], [-1.84, 3.19, 19.63], [-1.84, 5.31, 21.07], [-9.09, 1.11, 24.13], [-1.87, 3.24, 25.28], [-2.1, 5.35, 26.87], [-5.98, 3.85, 38.26], [-3.68, 2.26, 38.0], [-3.67, 3.85, 35.92], [-5.97, 2.26, 35.9], [-5.97, 3.85, 33.57], [-3.67, 2.26, 33.57], [-3.67, 3.85, 31.25], [-5.97, 2.25, 31.22], [-6.0, 3.83, 28.84], [-3.67, 2.24, 29.1], [-1.38, 3.85, 38.26], [-8.28, -0.93, 38.0], [-8.27, 0.67, 35.92], [-1.38, 2.26, 35.9], [-1.37, 3.85, 33.57], [-8.27, -0.93, 33.57], [-8.27, 0.67, 31.27], [-1.38, 2.26, 31.22], [-1.35, 3.83, 28.84], [-8.23, -0.89, 29.09], [-5.98, 0.67, 38.26], [-3.68, -0.93, 38.0], [-3.67, 0.67, 35.92], [-5.97, -0.93, 35.9], [-5.97, 0.67, 33.57], [-3.67, -0.93, 33.57], [-3.67, 0.65, 31.26], [-5.97, -0.93, 31.21], [-5.97, 0.64, 28.84], [-3.67, -0.95, 29.07], [-1.38, 0.67, 38.26], [-8.28, 2.26, 38.0], [-8.27, -2.52, 35.92], [-1.38, 5.44, 35.9], [-1.37, 0.67, 33.57], [-8.27, 2.26, 33.57], [-8.27, -2.52, 31.27], [-1.38, 5.44, 31.21], [-1.38, 0.64, 28.84], [-8.31, 2.3, 29.1]], "relaxed_positions_A": [[-5.52, 1.05, 6.54], [-7.36, -0.01, 7.98], [-7.36, 2.12, 9.41], [-5.52, 1.06, 12.33], [-7.36, 0.0, 13.77], [-7.36, 2.12, 15.21], [-5.52, 1.06, 18.19], [-7.36, 0.0, 19.63], [-7.36, 2.12, 21.07], [-5.69, 1.08, 24.02], [-7.36, -0.08, 25.73], [-7.13, 2.2, 27.07], [-1.84, 1.05, 6.54], [-3.68, -0.01, 7.98], [-3.68, 2.12, 9.41], [-1.84, 1.06, 12.33], [-3.68, 0.0, 13.77], [-3.68, 2.12, 15.21], [-1.84, 1.06, 18.19], [-3.68, 0.0, 19.63], [-3.68, 2.12, 21.07], [-1.66, 1.08, 24.02], [-3.67, 0.17, 25.14], [-3.68, 2.14, 26.78], [-3.68, 4.24, 6.54], [-5.52, 3.17, 7.98], [-5.52, -1.07, 9.41], [-3.68, 4.25, 12.33], [-5.52, 3.19, 13.77], [-5.52, -1.06, 15.21], [-3.68, 4.25, 18.19], [-5.52, 3.19, 19.63], [-5.52, -1.06, 21.07], [-3.68, 4.28, 23.84], [-5.5, 3.31, 25.29], [-5.23, -1.04, 26.87], [-7.36, -2.13, 6.54], [-0.0, 6.36, 7.98], [-0.0, 2.12, 9.41], [-7.36, -2.12, 12.33], [0.0, 0.0, 13.77], [0.0, 2.12, 15.21], [-7.36, -2.12, 18.19], [0.0, 0.0, 19.63], [0.0, 2.12, 21.07], [-7.49, -2.1, 24.15], [-9.19, 3.11, 25.74], [-0.21, 2.2, 27.08], [-0.0, 4.24, 6.54], [-1.84, 3.17, 7.98], [-1.84, 5.3, 9.41], [0.0, 4.25, 12.33], [-1.84, 3.19, 13.77], [-1.84, 5.31, 15.21], [0.0, 4.25, 18.19], [-1.84, 3.19, 19.63], [-1.84, 5.31, 21.07], [-9.06, 1.09, 24.16], [-1.85, 3.3, 25.29], [-2.13, 5.34, 26.87], [-5.97, 3.84, 38.27], [-3.68, 2.24, 38.01], [-3.67, 3.84, 35.93], [-5.97, 2.24, 35.91], [-5.97, 3.84, 33.58], [-3.67, 2.24, 33.58], [-3.67, 3.84, 31.28], [-5.97, 2.24, 31.26], [-5.97, 3.83, 28.88], [-3.67, 2.23, 29.13], [-1.38, 3.84, 38.27], [-8.27, -0.94, 38.01], [-8.27, 0.65, 35.93], [-1.38, 2.24, 35.91], [-1.37, 3.84, 33.58], [-8.27, -0.94, 33.58], [-8.26, 0.65, 31.26], [-1.38, 2.24, 31.26], [-1.38, 3.83, 28.87], [-8.15, -0.91, 29.08], [-5.97, 0.65, 38.27], [-3.68, -0.94, 38.01], [-3.67, 0.65, 35.93], [-5.97, -0.94, 35.91], [-5.97, 0.65, 33.58], [-3.67, -0.94, 33.58], [-3.67, 0.64, 31.28], [-5.96, -0.94, 31.24], [-5.95, 0.64, 28.85], [-3.67, -0.95, 29.09], [-1.38, 0.65, 38.27], [-8.27, 2.24, 38.01], [-8.27, -2.53, 35.93], [-1.38, 5.43, 35.91], [-1.37, 0.65, 33.58], [-8.27, 2.24, 33.58], [-8.27, -2.53, 31.26], [-1.39, 5.43, 31.24], [-1.4, 0.64, 28.86], [-8.39, 2.27, 29.08]], "largest_force_eV_per_A": 0.036}, "notes_on_the_results": {"warnings": ["The Fermi level has reached r²SCAN's own conduction band, whose carriers hold it back, so the barriers are less sure. The edges are read just behind the relaxed atoms."]}, "run_times": ["structure search with the learned potential PET-MAD and D3 (100 atoms): 130 s on 16 vCPUs (AMD EPYC).", "r²SCAN+rVV10 potentials and edges of a bulk crystal in our DFT code (3 atoms): 11 s on 16 vCPUs (Intel Xeon).", "HSE06 band edges of a bulk crystal in our DFT code (3 atoms): 8 s on 16 vCPUs (AMD EPYC).", "r²SCAN+rVV10 relaxation of a slab in our DFT code, 3 runs (40 to 100 atoms): 27 to 299 s each on 16 vCPUs (AMD EPYC, Intel Xeon).", "r²SCAN+rVV10 single point of a slab in our DFT code, 3 runs (40 to 100 atoms): 36 to 341 s each on 16 vCPUs (AMD EPYC, Intel Xeon)."]}